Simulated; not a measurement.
{"material": "amorphous Ge₂₆As₂₀Se₅₄", "family": "chalcogenide glasses", "design": {"Ge": 26, "As": 20, "Sb": 0, "Si": 0, "Ga": 0, "chalcogens": {"Se": 100}}, "nominal_atomic_percent": {"Ge": 26, "As": 20, "Se": 54.0}, "method": "One small cell of this glass, which a learned potential quenched from the melt. r²SCAN-D3 in the DFT code relaxed the atoms without spin, in a cell whose volume the potential had set, and HSE06 was run on the result. A gap lies between a cell's highest filled and lowest empty levels at Γ. The gap without tail states leaves about four orbitals per hundred atoms out of each band. The formation energy is from the elements' crystals, with no correction. The quench is many orders of magnitude faster than any real melt's, and the glass has no hydrogen or pores, so a deposited film may be denser or lighter. This composition may crystallise or unmix when it is really melted. In tests r²SCAN-D3 lowered the potential's resting cells by 20 to 75 meV/atom, so the potential's structures are approximate.", "check_against_measurements": "None of these values has been checked against measurements.", "atoms_in_the_cell": {"As": 16, "Ge": 21, "Se": 44}, "shows_crystalline_order": false, "formation_energy_ev_per_atom": -0.103, "r2scan_gap_ev": 0.803, "r2scan_gap_without_tail_states_ev": 1.518, "hse06_gap_ev": 1.148, "hse06_gap_without_tail_states_ev": 1.984, "relaxation": {"converged": true, "steps": 30, "energy_change_ev": -2.712, "largest_force_left_ev_per_angstrom": 0.034}, "structure_from_the_learned_potential": {"cubic_cell_side_angstrom": 13.431, "positions_angstrom": {"As": [[9.255, 7.355, 7.491], [10.503, 11.454, 4.825], [7.942, 3.456, 0.646], [6.787, 2.085, 12.308], [7.963, 12.803, 6.984], [4.885, 10.194, 6.74], [4.284, 12.657, 6.595], [0.161, 5.711, 4.085], [11.2, 0.261, 1.327], [0.786, 8.941, 1.331], [11.704, 11.276, 1.725], [7.062, 6.622, 3.21], [9.093, 1.546, 11.446], [2.798, 2.264, 6.509], [12.823, 11.523, 3.925], [1.975, 4.52, 7.139]], "Ge": [[7.244, 0.247, 0.514], [9.366, 8.77, 10.693], [11.461, 0.955, 6.477], [4.859, 0.046, 8.934], [0.4, 12.98, 7.861], [5.694, 6.165, 1.131], [0.07, 9.164, 3.721], [11.67, 8.104, 7.023], [1.808, 6.699, 1.027], [3.239, 1.881, 12.377], [11.137, 4.528, 6.537], [0.041, 8.614, 10.552], [4.33, 4.752, 4.563], [2.081, 11.654, 10.061], [0.565, 1.036, 0.182], [3.46, 8.902, 3.623], [3.942, 0.38, 1.958], [7.251, 10.447, 7.476], [8.372, 7.619, 13.405], [1.733, 6.075, 10.74], [4.147, 2.292, 10.064]], "Se": [[9.091, 6.391, 1.903], [5.629, 12.138, 1.089], [4.51, 2.593, 0.842], [7.243, 0.222, 9.095], [8.719, 6.546, 11.282], [0.552, 1.055, 6.019], [8.928, 12.798, 12.554], [4.106, 5.585, 6.765], [9.567, 10.783, 2.699], [11.859, 7.466, 4.063], [2.84, 10.138, 1.691], [1.149, 3.059, 12.606], [2.948, 2.843, 4.213], [10.081, 3.084, 13.05], [0.933, 10.443, 11.778], [6.587, 4.37, 3.941], [6.189, 0.153, 5.508], [12.171, 3.839, 4.524], [3.611, 6.537, 2.834], [5.964, 3.742, 10.565], [0.199, 5.118, 1.747], [4.404, 11.64, 10.43], [2.509, 13.097, 13.315], [11.52, 12.52, 7.924], [12.449, 5.948, 7.896], [8.413, 8.99, 5.978], [7.982, 1.616, 2.253], [9.769, 9.485, 12.93], [1.859, 7.854, 9.173], [12.193, 0.022, 12.54], [6.177, 8.432, 0.358], [1.266, 0.474, 9.861], [9.097, 5.573, 5.94], [5.467, 9.843, 4.428], [11.431, 9.354, 9.453], [7.413, 9.876, 9.805], [13.054, 6.599, 11.753], [10.232, 0.444, 4.528], [1.502, 10.907, 7.856], [1.81, 8.803, 5.305], [10.531, 2.646, 7.837], [3.243, 6.239, 12.585], [2.032, 3.965, 9.524], [13.206, 1.249, 2.366]]}}, "structure_relaxed_by_dft": {"cubic_cell_side_angstrom": 13.431, "positions_angstrom": {"As": [[9.556, 7.815, 7.559], [10.636, 11.145, 4.949], [7.871, 3.551, 0.519], [6.827, 2.105, 12.195], [7.879, 12.878, 7.042], [4.752, 10.291, 6.974], [4.162, 12.748, 6.549], [13.284, 5.448, 4.349], [10.949, 13.357, 1.354], [0.879, 8.687, 1.397], [11.596, 10.962, 1.727], [7.741, 7.001, 3.015], [9.097, 1.33, 11.45], [4.205, 2.429, 6.493], [12.877, 11.309, 3.843], [2.695, 4.264, 6.814]], "Ge": [[6.909, 0.266, 0.624], [9.492, 8.702, 10.137], [11.332, 0.881, 6.409], [4.687, 0.144, 8.859], [0.186, 12.929, 7.905], [6.131, 6.42, 1.134], [0.06, 8.939, 3.701], [12.025, 8.094, 6.926], [1.962, 6.478, 1.385], [2.909, 2.156, 12.344], [10.827, 4.577, 6.657], [0.08, 8.54, 10.729], [5.106, 4.935, 4.455], [1.991, 11.588, 10.069], [0.161, 1.038, 0.018], [3.508, 8.89, 3.818], [3.525, 0.645, 1.97], [7.146, 10.567, 7.562], [8.544, 7.839, 12.997], [1.244, 5.734, 11.241], [3.974, 2.315, 10.045]], "Se": [[9.421, 6.485, 1.353], [5.279, 12.308, 1.357], [4.185, 2.787, 0.794], [7.024, 0.532, 8.991], [8.668, 6.612, 10.946], [0.273, 1.084, 6.142], [8.529, 12.703, 12.658], [4.569, 5.911, 6.545], [9.602, 10.307, 2.945], [11.768, 7.314, 3.962], [2.803, 10.02, 1.86], [0.669, 3.078, 12.324], [3.932, 2.86, 4.173], [10.012, 2.947, 12.974], [1.065, 10.385, 11.875], [7.426, 4.756, 3.907], [6.207, 0.007, 5.474], [11.392, 3.932, 4.409], [4.137, 6.695, 2.806], [5.861, 3.668, 10.698], [0.517, 4.741, 2.078], [4.337, 11.719, 10.352], [2.292, 13.353, 13.153], [11.289, 12.505, 7.967], [12.598, 5.78, 7.643], [8.167, 9.018, 6.049], [7.538, 1.844, 2.226], [10.047, 9.54, 12.42], [1.701, 7.48, 9.45], [11.871, 13.213, 12.492], [6.427, 8.669, 0.134], [1.057, 0.352, 9.932], [8.757, 5.641, 7.128], [5.287, 10.175, 4.611], [11.756, 9.366, 9.291], [7.851, 10.412, 9.817], [12.714, 6.984, 12.252], [10.186, 0.104, 4.457], [1.363, 10.866, 7.877], [1.765, 8.303, 5.287], [10.253, 2.528, 7.703], [3.127, 6.225, 12.843], [2.521, 4.034, 9.191], [12.909, 1.087, 2.253]]}}, "run_times": ["a learned potential's quench at 0.5 K/ps in LAMMPS, 4 melts to a run, 4 runs (400 atoms): 5,241 to 9,499 s each on 4 vCPUs (AMD EPYC).", "a learned potential's quench of 6 small cells in LAMMPS (80 atoms): 340 s on 4 vCPUs (AMD EPYC).", "r²SCAN-D3 relaxation, 6 runs (79 to 81 atoms): 134 to 1,219 s each on 16 vCPUs (Intel Xeon).", "r²SCAN-D3 single point, 6 runs (79 to 81 atoms): 11 to 30 s each on 16 vCPUs (AMD EPYC, Intel Xeon).", "HSE06 single point, 6 runs (79 to 81 atoms): 43 to 70 s each on 16 vCPUs (Intel Xeon)."]}